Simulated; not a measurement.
{"formula": "Lu3GaSe2", "space_group": "Immm", "property": "plasma frequency and Fermi velocity", "method": {"name": "r²SCAN", "program": "The DFT code and BoltzTraP2 26.3.1", "known_error": "In our tests on 28 metals, its plasma frequencies missed the measured ones by 13% in the median and were mostly too high, most of all in the magnets Fe and FeSn, at 1.7 and 2.6 times the measured."}, "notes": ["BoltzTraP2 interpolated the bands from 249 irreducible k-points. The sums over the Fermi surface are at 300 K, without spin–orbit coupling. The plasma frequency is Drude's, unscreened. All electrons are taken to have one mean free path λ, which isn't calculated. Correlations that make electrons heavier are left out."], "structure": {"cell": {"a": 3.915, "b": 5.674, "c": 12.364}, "sites": [["Lu", "2a", 0, 0, 0], ["Lu", "4i", 0, 0, 0.3392], ["Ga", "2d", 0.5, 0, 0.5], ["Se", "4j", 0.5, 0, 0.1707]], "relaxed_in": "r²SCAN", "starting_structure": "a guess, made by putting other elements into another crystal's structure, and relaxing or resizing it with learned potentials"}, "values": {"plasma_frequency_eV": 2.93, "rms_fermi_velocity_1e5_m_per_s": 6.54, "resistivity_times_mean_free_path_1e-16_ohm_m2": 38.0, "lowest_plasma_frequency_eV": 2.44, "highest_plasma_frequency_eV": 3.34, "resistivity_times_mean_free_path_along_best_axis_1e-16_ohm_m2": 29.9, "resistivity_times_mean_free_path_along_worst_axis_1e-16_ohm_m2": 52.4}, "ground_state": {"method": "r²SCAN", "program": "dft", "energy_above_hull_meV_per_atom": 0, "magnetic_order": "none"}, "notes_on_the_results": {"notes": ["The plasma frequency is 3.34 eV along a, 2.93 along b and 2.44 along c, with a root mean square of 2.93. On their own k-mesh, these sums have 0.18 states per eV and atom at the Fermi level.", "The resistivity times λ is 29.9 × 10⁻¹⁶ Ω m² along a, 37.9 along b and 52.4 along c, with a harmonic mean of 38.0."]}, "run_times": {"this_property": ["r²SCAN single point with band energies (6 atoms, 320 k-points, bands at 98 k-points): 11 s on 4 vCPUs (AMD EPYC).", "r²SCAN single point with band energies, 2 runs (6 atoms, 320 k-points): 7 s (bands at 249 k-points) and 9 s (bands at 320 k-points) on 16 vCPUs (AMD EPYC).", "BoltzTraP2, band interpolation and Boltzmann transport, 2 runs (6 atoms, 4 bands): 6 s (98 irreducible k-points) and 6 s (249 irreducible k-points) on 4 vCPUs (Intel Xeon).", "Together these used 5.8 vCPU-minutes."]}}